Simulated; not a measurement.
{"formula": "ZnTa2(P2O7)3", "space_group": "P2_1/c", "property": "elastic stiffness", "method": {"name": "r²SCAN, from the stresses under strains of about 1% with the atoms relaxed, at 0 K", "program": "dft", "known_error": "In our tests of r²SCAN on semiconductors and insulators without moments, the bulk modulus was typically 6% from the measured one (167 crystals), and the shear modulus 4%, mostly too high (57)."}, "notes": ["The constants are the independent ones, in Voigt's notation, with x along a and y in the plane of a and b.", "The first three moduli are a polycrystal's, as Hill's means of Reuss's and Voigt's bounds, and they give the sound speeds and the Debye temperature. The hydrostatic bulk modulus is a single crystal's, in the limit of zero pressure. The minimum conductivity is Cahill's estimate of what vibrations alone would carry in the same solid fully disordered, at high temperature, and isn't the crystal's.", "An elastically stable crystal can still have unstable vibrations.", "The values leave out spin–orbit coupling.", "The remaining notes are on the crystal's structure and ground state.", "In a wide-gap oxide of Ti, V, Nb, Ta, Mo or W, the gap in r²SCAN is typically 0 to 15% below the measured edge of absorption, by our tests.", "With spin–orbit coupling a gap in r²SCAN is usually too narrow, so it needn't be nearer the real one than the gap without."], "caution": "The crystal's structure or ground state is in some doubt; see the notes after the results.", "values": {"bulk_modulus_GPa": 39.8, "shear_modulus_GPa": 46.8, "young_modulus_GPa": 101, "poisson_ratio": 0.08, "elastically_stable": true, "elastic_constants_GPa": {"C11": 127, "C12": 3.5, "C13": 30.4, "C22": 130, "C23": -14.6, "C33": 103, "C44": 38.5, "C55": 45.1, "C66": 49.2, "C15": 23.8, "C25": 8.6, "C35": 23.7, "C46": 4.4}, "density_g_per_cm3": 3.97, "hydrostatic_bulk_modulus_GPa": 35.4, "bulk_modulus_bounds_GPa": [35.4, 44.3], "shear_modulus_bounds_GPa": [44.2, 49.3], "universal_anisotropy_index": 0.82, "bulk_over_shear_modulus": 0.85, "young_moduli_along_x_y_z_GPa": [111, 124, 85.3], "linear_compressibilities_along_x_y_z_per_TPa": [7.0, 9.6, 11.6], "longitudinal_sound_speed_km_per_s": 5.07, "transverse_sound_speed_km_per_s": 3.43, "mean_sound_speed_km_per_s": 3.74, "debye_temperature_K": 471, "minimum_lattice_thermal_conductivity_W_per_m_K": 1.2}, "structure": {"cell": {"a": 6.539, "b": 7.908, "c": 16.585, "beta": 112.21}, "sites": [["Zn", "2a", 0, 0, 0], ["Ta", "4e", 0.2946, 0.0231, 0.3332], ["P", "4e", 0.1809, 0.6031, 0.3383], ["P", "4e", 0.206, 0.1168, 0.5194], ["P", "4e", 0.446, 0.6077, 0.6646], ["O", "2c", 0, 0, 0.5], ["O", "4e", -0.0074, 0.0775, 0.2553], ["O", "4e", 0.1392, 0.4996, 0.404], ["O", "4e", 0.1697, 0.2155, 0.05], ["O", "4e", 0.2035, 0.7049, 0.8558], ["O", "4e", 0.2421, 0.1146, 0.4327], ["O", "4e", 0.2729, 0.6354, 0.5779], ["O", "4e", 0.3576, 0.576, 0.737], ["O", "4e", 0.3874, 0.245, 0.3059], ["O", "4e", 0.399, 0.022, 0.5878], ["O", "4e", 0.4092, 0.5573, 0.3297]], "relaxed_in": "r²SCAN", "starting_structure": "a guess, made by putting other elements into another crystal's structure, and relaxing or resizing it with learned potentials"}, "ground_state": {"method": "r²SCAN", "program": "dft", "energy_above_hull_meV_per_atom": 0, "magnetic_order": "none"}, "notes_on_the_results": {"notes": ["The remaining notes are on the crystal's structure and ground state.", "The ground state's band edges weren't searched for again with spin–orbit coupling, so its gap with that may be too wide."]}, "run_times": {"this_property": ["r²SCAN relaxation in a fixed cell for the elastic constants, 9 runs (60 atoms, 24 k-points): from 50 s (5 steps) to 1.8 min (7 steps) on 16 vCPUs (Intel Xeon), summing to 11 min."]}}